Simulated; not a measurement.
{"series": "Thermal ALD on Mo₃Si(110) from Mo(PF3)6", "what_changes": "the co-reactant", "about": "These values are gathered from the members' own records, and the series may have further members that aren't given here. A pair of members is compared in the methods that have both. The methods disagree on it if two put it in opposite orders, each by more than any stated margin, and it's otherwise too close to tell if one is within that margin. Signs are counted likewise. A percentage is null where the mean size is within the margin. Agreement between methods doesn't show that they're right.", "quantities": [{"quantity": "the width of the film's window of self-limited growth up to 400 °C, in K (25 for each temperature in it)", "methods_and_checks": ["Our own mean-field simulations of thermal ALD on one face of the film, every 25 °C from 50 to 650 °C, with rate constants from plane-wave DFT: rev-vdW-DF2's structures and vibrations, and each functional's single points. Doses are 10 Pa of the precursor for 2 s and 100 Pa of each co-reactant for 10 s. optB88-vdW is close kin to rev-vdW-DF2, and RPBE has no dispersion, which can give a molecule a false barrier to landing. The model has only the film's own surface and buries free carbon only where a quantity says so, so it can miss the decomposition that ends a real window. It assumes that by-products never return, so that an uphill cycle can run, that a dose of Si or B limits itself, and that just one layer of a compound film can react in a cycle, and mixes freely. It also assumes that H and a co-reactant's own species don't crowd the precursor's, though in DFT's layers they do. Many windows rest on that, so a note gives rev-vdW-DF2's value with shared crowding where it differs. Each cycle has its own list of steps, whose choice can change a carbon-bearing precursor's growth hundreds of times, and decide whether there is any. A full layer can jam, since a step's products need their whole size in it, which can give a false lack of growth. Growth can be very sensitive to those sizes: making one residue 7% smaller cut one cycle's a hundredfold, and giving fragments that differ only in H their own sizes, in place of one, moved some onsets by over 200 K, in several functionals alike. Growth counts as the film's where it's near its composition, the precursor doesn't go on depositing with its residues, and no one foreign solid stays favoured, with over one atom a nm² of its foreign elements on the face, through all the doses (in unlimited growth, the precursor's) of the last cycle, or of most of the last ones where they swing. One usually is after some dose, so a real film may be impure. Growth doesn't count as self-limited where a longer dose of the precursor, or of a co-reactant with Al or Zn, was found to raise the deposit steeply, to several layers. All four functionals put every checked deposition from a halide, a carbonyl or RuO4 too far uphill, by about half of its enthalpy's mean size, so a lack of growth, or etching, may be false even where they agree. This model missed our pass mark against published processes (70% of each outcome right, and temperatures within 50 K, better than guessing their median and 75% in order). So did an earlier version, whose cases guided its changes. It ran at its own doses, on flat faces, and is fitted to no case, but wasn't built blind to any. Growth counted, self-limited or not, at any temperature that the paper tried, unless one foreign solid stayed favoured. The figures are rev-vdW-DF2's. Its new cases are too few for a pass. Of 6 processes that grew the metal, it grew it in 3, but all of those are just old cases with one more dose. In 6 that grew an oxide or a nitride, it grew no metal, but nothing else either. For 7 precursors, its temperatures of decomposition were a mean 219 K from the published ones (42% of the absolute temperature; +162 K with its sign), or 120 K (23%; +40 K) if their carbon can become graphite, against 85 K for guessing their median. Many of the published ones are only upper bounds, and one is disputed. On the old cases, which are no test of the changes, it grew the metal in 19 of the 24 that did (RPBE in 4, and rev-vdW-DF2 in 2 if every adsorbate crowds every other), and wrongly in 3 of the 11 that didn't. It was off by 78 K (16%; +58 K) in 18 lowest reported temperatures of growth, against 47 K for guessing, and by 267 K (50%; +255 K) in 8 of decomposition, or 126 K (24%; +37 K) with graphite, against 86 K. Temperatures outside 50 to 650 °C count as those ends, and without graphite 9 of the 15 precursors didn't decompose below 650 °C. Most of the processes that grew the metal burn the ligands of Ru, Rh or Ir, and none confirms the model's growth from a chloride, or of a silicide or an aluminide. The model also missed our pass mark on published processes for Co, Cu, Ni, Pt, W and four nitrides, with no silicide or aluminide among them. They were listed beforehand, but the model was then changed after runs on closely related cycles, and a few weren't calculated. In rev-vdW-DF2 it grew the metal in 13 of 15 that did (7 if every adsorbate crowds every other, and 4 in RPBE), though two of those were only a Cu precursor's own decomposition. The count stayed at 13 until more of nitrogen's steps were added, which made it 14, but that came after these results had been seen, so the gain is no test. It grew the metal in just 2 of 12 more that had been set aside as poorer tests. It grew a conducting nitride in 2 of 10 that did, and only from 450 °C. Of 28 that gave an oxide, another nitride or nothing, it wrongly grew the conductor in 11 (4 with that crowding), and nothing in 14. With O₂ or O₃ as the only co-reactant, all 12 processes of Co, Cu, Ni and W really gave oxides, but it gave the metal in 7. It was off by a mean 122 K (23% of the absolute temperature; +89 K with its sign) in 11 lowest reported temperatures of growth, most of all on the nitrides, against 79 K for guessing their median. In 11 temperatures of decomposition, many only bounds and none on Cu or Ni, it was off by 264 K (51%; +264 K), or 135 K (26%; +84 K) with graphite, against 66 K. Those figures count as 650 °C the 2 that didn't grow below that, and the 7 that didn't decompose (1 with graphite)."], "members": [{"member": "Si2Cl6 and then H2", "rev-vdW-DF2": 0.0, "r²SCAN+rVV10": 0.0, "optB88-vdW": 0.0, "RPBE": 0.0}, {"member": "Si2H6", "rev-vdW-DF2": 0.0, "r²SCAN+rVV10": 0.0, "optB88-vdW": 0.0, "RPBE": 0.0}, {"member": "Si3H8", "rev-vdW-DF2": 0.0, "r²SCAN+rVV10": 0.0, "optB88-vdW": 0.0, "RPBE": 0.0}, {"member": "SiCl4 and then H2", "rev-vdW-DF2": 0.0, "r²SCAN+rVV10": 0.0, "optB88-vdW": 0.0, "RPBE": 0.0}, {"member": "SiH2Cl2", "rev-vdW-DF2": 0.0, "r²SCAN+rVV10": 0.0, "optB88-vdW": 0.0, "RPBE": 0.0}, {"member": "SiH2I2", "rev-vdW-DF2": 0.0, "r²SCAN+rVV10": 0.0, "optB88-vdW": 0.0, "RPBE": 0.0}, {"member": "SiH3CH3", "rev-vdW-DF2": 0.0, "r²SCAN+rVV10": 0.0, "optB88-vdW": 0.0, "RPBE": 0.0}, {"member": "SiH3Cl", "rev-vdW-DF2": 0.0, "r²SCAN+rVV10": 0.0, "optB88-vdW": 0.0, "RPBE": 0.0}, {"member": "SiH3N(CH3)2", "rev-vdW-DF2": 0.0, "r²SCAN+rVV10": 0.0, "optB88-vdW": 0.0, "RPBE": 0.0}, {"member": "SiH4", "rev-vdW-DF2": 0.0, "r²SCAN+rVV10": 0.0, "optB88-vdW": 0.0, "RPBE": 0.0}, {"member": "SiH4 and then H2", "rev-vdW-DF2": 0.0, "r²SCAN+rVV10": 0.0, "optB88-vdW": 0.0, "RPBE": 0.0}, {"member": "SiHCl3 and then H2", "rev-vdW-DF2": 0.0, "r²SCAN+rVV10": 0.0, "optB88-vdW": 0.0, "RPBE": 0.0}], "agreement": {"margin": 25.0, "all methods but RPBE": {"on_each_member's_sign": {"agree": 0, "disagree": 0, "too_close_to_tell": 12}, "on_each_pair's_order": {"agree": 0, "disagree": 0, "too_close_to_tell": 66}}, "all methods": {"on_each_member's_sign": {"agree": 0, "disagree": 0, "too_close_to_tell": 12}, "on_each_pair's_order": {"agree": 0, "disagree": 0, "too_close_to_tell": 66}}, "r²SCAN+rVV10 against rev-vdW-DF2": {"on_each_member's_sign": {"agree": 0, "disagree": 0, "too_close_to_tell": 12}, "on_each_pair's_order": {"agree": 0, "disagree": 0, "too_close_to_tell": 66}, "mean_difference": 0.0, "mean_absolute_difference_as_percent_of_the_mean_size": null, "mean_absolute_difference_in_changes_between_members_as_percent_of_their_mean_size": null}, "optB88-vdW against rev-vdW-DF2": {"on_each_member's_sign": {"agree": 0, "disagree": 0, "too_close_to_tell": 12}, "on_each_pair's_order": {"agree": 0, "disagree": 0, "too_close_to_tell": 66}, "mean_difference": 0.0, "mean_absolute_difference_as_percent_of_the_mean_size": null, "mean_absolute_difference_in_changes_between_members_as_percent_of_their_mean_size": null}, "RPBE against rev-vdW-DF2": {"on_each_member's_sign": {"agree": 0, "disagree": 0, "too_close_to_tell": 12}, "on_each_pair's_order": {"agree": 0, "disagree": 0, "too_close_to_tell": 66}, "mean_difference": 0.0, "mean_absolute_difference_as_percent_of_the_mean_size": null, "mean_absolute_difference_in_changes_between_members_as_percent_of_their_mean_size": null}}}]}